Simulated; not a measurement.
{"reaction": "SiH2Cl2 + Al(CH3)3 → SiHCl2CH3 + AlH(CH3)2", "what": "Exchange of ligands in the gas: H on Si changes places with CH3 on the Al of Al(CH3)3.", "about": "One reaction of two uncharged molecules in the gas. The first is a precursor for atomic layer or chemical vapour deposition, a fragment of one or the product of its earlier exchanges, and the other a co-reactant, etchant, by-product or radical that it may meet. Such reactions run where doses overlap, and are only analogues of those on a surface. The reaction was listed by rule, so the same pair may react faster in another way, and its molecules may never have been made. Each is taken as a monomer, though some, such as BH3 and many of Al's, dimerise. Formulas show which atoms are joined, and no multiple bonds.", "method": {"program": "PySCF 2.15.1, in Gaussian basis sets with density fitting. Elements beyond Kr have scalar-relativistic core potentials, and lighter ones no relativity.", "search": "The learned potential OrbMol-v2 searched each molecule's shapes, conformers and spins. It sought the path from random guesses with the bonds half made, and by drawing the free molecules together, and followed each saddle down on both sides. Isomers of one complex are taken to interconvert freely.", "structures": "The lowest few forms of each molecule and the lowest path's saddles were relaxed in ωB97X-D3(BJ), in def2-TZVP with def2-SVP on C and H. So were that path's intermediates, and the reactants' complex and the deepest one where the potential binds them by over 34 kJ/mol, in one whole spin. That functional also gave the harmonic vibrations (by finite differences), the dipoles, the Mayer bond orders and the Hirshfeld charges, whose free atoms are spherical, spin-restricted Hartree–Fock ones.", "energies": "Single points on those structures in def2-TZVPD, with no counterpoise correction. ωB97M-V is the main method, and each molecule has the spin that is lowest in it. Open shells are unrestricted, and so is a singlet saddle, pair's complex or molecule with a partly filled d shell, where ωB97X-D3(BJ) finds that lower. Those states were tested for stability only in that functional, from which the others start. The d⁰ molecules of Cr, Ru and Os were tested too, unless a doubt says otherwise, but are taken as open shells only where all four functionals prefer that by 8 kJ/mol or more, since exact exchange favours it. Other singlet molecules are restricted and untested. r²SCAN has no exact exchange, and usually puts barriers too low. Spin–orbit coupling is left out, but for the levels of free O, OH and halogen atoms, which are from separate first-order PBE0 runs in our DFT code.", "CCSD(T)": "On restricted Hartree–Fock orbitals with a frozen core, in def2-TZVPP, plus MP2's change on going to def2-QZVPP. It isn't extrapolated to a complete basis. Transition metals' outer s and p shells, and the d shells of Ga to Br and In to I, are correlated in these valence bases with no counterpoise correction, which overbinds their saddles and complexes (by up to 26 kJ/mol, or 39%, in a few tests in MP2).", "thermal_terms": "Ideal gases at 1 bar, of rigid rotors with unscaled harmonic vibrations, each in one conformer. The entropy of modes under about 100 cm⁻¹ is damped by Grimme's formula. All the methods share these terms.", "rates": "Transition-state theory from the free reactants over each saddle, with Eckart's tunnelling. That is in series with their meeting, as hard spheres 5 Å across, and with the products' parting, by detailed balance with such a meeting (or for a single product, with its falling apart at kT/h). They're forward rates, in the limit of high pressure, with any complex in a steady state. An error of 10 kJ/mol changes one eightfold at 300 °C. The shared entropies' error can be tenfold too, and isn't in the spread."}, "known_errors": ["Against measurements on small molecules, ωB97M-V missed three of our five marks. Its reaction enthalpies are off by 7 kJ/mol on average (8%) in 27 cases with no transition metal, which passed, and by 20 (24%) in 14 with one, which missed. Its 16 rates of abstraction are off threefold on average, which passed. Its 12 other rates are off twentyfold, and their changes between like cases by 106%, which missed. The worst are its only two of transition metals: Ti(NMe2)4 with NH3 is ten million times too slow, for no known reason, and Fe(CO)4 with H2, which changes spin, 20,000 times too fast. Its 20 activation energies are off by 7 kJ/mol (42%), which missed. In that order CCSD(T), which lacks that Ti case, is off by 6%, 16%, elevenfold, eightfold and 21%. Four more cases have no calculated rate. Nearly all the rates are of silanes and germanes, and none is of Mo, W, Ru, Rh or Ir, nor of an exchange between centres, a silylation, an addition to an oxo or a transfer of O.", "In 47 random cases with a rate, most of them small, a separate search from other random starts gave one over ten times higher in 1 (2%), by 300,000 times, and over ten times lower in 2.", "DFT refines only the potential's lowest saddle for a stage, unless that fails. "], "molecules": {"SiH2Cl2": {"spin": "singlet", "reacting_bonds": ["Si–H 1.47 Å, order 0.94"], "charges_e": ["Si +0.35"], "dipole_D": 1.23, "symmetry_number": 2}, "Al(CH3)3": {"spin": "singlet", "reacting_bonds": ["Al–C 1.96 Å, order 1.05"], "dipole_D": 0.01, "symmetry_number": 6}, "SiHCl2CH3": {"spin": "singlet", "reacting_bonds": ["Si–C 1.85 Å, order 1.15"], "charges_e": ["Si +0.36"], "dipole_D": 2.09, "symmetry_number": 1}, "AlH(CH3)2": {"spin": "singlet", "reacting_bonds": ["Al–H 1.59 Å, order 0.94"], "charges_e": ["Al +0.55"], "dipole_D": 0.75, "symmetry_number": 2}}, "reaction_enthalpy_at_298_K_kJ_mol": {"ωB97M-V": -16.0, "PW6B95-D3(BJ)": -14.7, "PBE0-D3(BJ)": -16.1, "r²SCAN-D4": -14.9, "CCSD(T)": -13.9, "range": "2.2 kJ/mol, 15% of their mean size", "signs": "agree"}, "of_which_zero_point_kJ_mol": -0.2, "reaction_entropy_at_298_K_J_mol_K": 6.2, "ωB97M-V_reaction_free_energy_at_1_bar_kJ_mol": {"100 °C": -18.7, "200 °C": -19.8, "300 °C": -21.0, "400 °C": -22.3}, "paths": [{"whole_spin": "singlet", "tries": 128, "path": "The lowest found. A lower one may exist.", "stages": [{"saddle_between": "the reactants' complex and the products' complex, by descents on the potential, whose saddle is like this one", "imaginary_mode_cm-1": "144i", "enthalpy_over_the_free_reactants_at_298_K_kJ_mol": {"ωB97M-V": 63.4, "PW6B95-D3(BJ)": 52.7, "PBE0-D3(BJ)": 46.7, "r²SCAN-D4": 49.0, "CCSD(T)": 67.3, "range": "20.6 kJ/mol, 37% of their mean size", "signs": "agree"}, "of_which_zero_point_kJ_mol": 12.3, "entropy_at_298_K_J_mol_K": -185.1, "parting": ["Si–H 1.59 Å, order 0.55", "Al–C 2.09 Å, order 0.60"], "forming": ["Si–C 2.20 Å, order 0.60", "Al–H 1.71 Å, order 0.37"], "other_bonds_between_the_two": ["Si–Al 2.60 Å, order 0.29"], "charge_on_the_first_reactants_atoms_e": -0.11, "structure_Å": "Cl 0.00 0.00 0.00; Si 0.76 -0.32 -1.93; H 0.51 -1.77 -1.91; H 1.55 1.03 -1.62; Cl -0.49 0.49 -3.34; Al 3.01 0.86 -2.49; C 2.93 2.16 -3.93; H 2.99 3.19 -3.55; H 3.77 2.02 -4.63; H 1.99 2.06 -4.50; C 4.38 0.58 -1.13; H 4.04 -0.13 -0.35; H 4.66 1.52 -0.63; H 5.30 0.16 -1.57; C 2.44 -1.04 -3.15; H 1.70 -1.37 -3.90; H 3.31 -0.76 -3.79; H 2.77 -1.90 -2.56"}], "lowest_complexes_found": [{"what": "the products' complex", "enthalpy_over_the_free_reactants_at_298_K_kJ_mol": {"ωB97M-V": -49.0, "PW6B95-D3(BJ)": -49.7, "PBE0-D3(BJ)": -51.2, "r²SCAN-D4": -47.8, "range": "3.4 kJ/mol, 7% of their mean size", "signs": "agree"}, "entropy_at_298_K_J_mol_K": -156.8, "parting": ["Si–H 2.82 Å, order 0.06", "Al–C 3.79 Å, order 0.00"], "forming": ["Si–C 1.84 Å, order 1.17", "Al–H 1.61 Å, order 0.87"], "other_bonds_between_the_two": ["Cl–Al 2.55 Å, order 0.30"], "charge_on_the_first_reactants_atoms_e": 0.03}]}], "rates": {"°C": [100, 200, 300, 400], "log10_rate_constant_cm3_per_molecule_and_s": {"ωB97M-V": [-24.9, -22.9, -21.5, -20.5], "PW6B95-D3(BJ)": [-23.5, -21.7, -20.5, -19.7], "PBE0-D3(BJ)": [-22.6, -21.0, -20.0, -19.2], "r²SCAN-D4": [-22.9, -21.3, -20.2, -19.4], "CCSD(T)": [-25.5, -23.3, -21.9, -20.8], "range": [2.9, 2.3, 1.9, 1.6]}, "ωB97M-V_log10_chance_per_collision": [-15.5, -13.5, -12.1, -11.2], "ωB97M-V_limited_at_300_°C_by": "a saddle", "ωB97M-V_tunnelling_factor_at_the_highest_saddle": [1.0, 1.0, 1.0, 1.0]}, "run_times": ["search over shapes, conformers and spins, with the learned potential OrbMol-v2, 4 runs (5 to 13 atoms): 13 to 26 s each on 4 vCPUs (AMD EPYC, Intel Xeon).", "ωB97X-D3(BJ) relaxations and vibrations, and single points in four functionals, in PySCF, 4 runs (5 to 13 atoms): 66 to 320 s each on 4 vCPUs (AMD EPYC).", "search for a reaction's path, with the learned potential OrbMol-v2, 2 runs (18 atoms): 528 to 571 s each on 16 vCPUs (AMD EPYC).", "ωB97X-D3(BJ) saddle search and vibrations, and single points in four functionals, in PySCF (18 atoms): 918 s on 8 vCPUs (AMD EPYC).", "ωB97X-D3(BJ) relaxation of a complex, its vibrations, and single points in four functionals, in PySCF (18 atoms): 1,247 s on 8 vCPUs (AMD EPYC).", "CCSD(T) in a triple-zeta basis, and MP2 in that and a quadruple-zeta one, in PySCF (18 atoms): 3,094 s on 16 vCPUs (AMD EPYC).", "CCSD(T) in a triple-zeta basis, and MP2 in that and a quadruple-zeta one, in PySCF, 2 runs (5 to 10 atoms): 63 to 158 s each on 4 vCPUs (AMD EPYC).", "CCSD(T) in a triple-zeta basis, and MP2 in that and a quadruple-zeta one, in PySCF, 2 runs (8 to 13 atoms): 189 to 398 s each on 8 vCPUs (AMD EPYC)."]}